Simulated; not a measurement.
{"formula": "At2Br", "space_group": "C2", "property": "band gap", "method": {"name": "HSE06, without phonons or spin–orbit coupling, but for the values that name the coupling", "program": "dft", "known_error": "We have no test against measurement on compounds of Po or At, and in our tests on 56 of Tl, Pb or Bi, HSE06 without spin–orbit coupling missed the measured gap by 0.5 eV on average, and was usually too wide."}, "notes": ["HSE06's band edges were sought on its k-mesh, at points where the ground state's bands lie at or near their edges, and where its own levels pointed to a narrower gap. So a place that symmetry doesn't fix is usually taken from those bands, and is only rough.", "The change that spin–orbit coupling makes to the gap is from HSE06 made self-consistent with it.", "In our tests on 16 gaps under 4 eV, HSE06 with the coupling was 0.2 eV narrower than measured on average, and it can be 1 eV narrower in an ionic crystal.", "Coordinates of k are in the reciprocal axes of the conventional cell.", "The remaining notes are on the crystal's structure and ground state.", "Nearly all the compounds of At from which the hull is built are copies of like elements' compounds, so a missing competing phase is likelier than usual.", "Spin–orbit coupling, left out unless a result names it, is strong in At. In our r²SCAN tests it raised four astatides' formation energies by 0.2 eV per At atom, lowered KAtF₄'s by as much, and narrowed the astatides' gaps by up to 0.9 eV.", "The ground state's two gaps alone don't show whether spin–orbit coupling has inverted the bands."], "caution": "The crystal's structure or ground state is in some doubt; see the notes after the results.", "structure": {"cell": {"a": 7.494, "b": 4.667, "c": 14.335, "beta": 95.23}, "sites": [["At", "2a", 0, 0, 0], ["At", "2b", 0, 0.3287, 0.5], ["At", "4c", 0.0613, 0.6204, 0.1717], ["Br", "4c", 0.1732, 0.2878, 0.337]], "relaxed_in": "r²SCAN+rVV10", "starting_structure": "a guess, made by putting other elements into another crystal's structure, with its cell estimated from like compounds, by learned potentials and a fit to DFT's volumes"}, "values": {"band_gap_eV": 1.49, "gap_type": "indirect", "valence_top_at": "zone-boundary point k = (0, 0, 0.5)", "conduction_bottom_at": "near k = (0.04, 0.14, −0.49)", "least_direct_gap_eV": 1.55, "least_direct_gap_at": "zone-boundary point k = (0, 0, 0.5)", "band_gap_with_spin_orbit_eV": 1.05, "least_direct_gap_with_spin_orbit_eV": 1.13}, "ground_state": {"method": "r²SCAN+rVV10", "program": "dft", "energy_above_hull_meV_per_atom": 9, "band_gap_eV": 0.96, "band_gap_with_spin_orbit_eV": 0.61, "magnetic_order": "none"}, "notes_on_the_results": {"notes": ["At their nearest, the two edges' k-points lie 0.20 Å⁻¹ apart.", "The remaining notes are on the crystal's structure and ground state.", "The crystal's relaxation moved far from the starting structure."]}, "run_times": {"this_property": ["HSE06 single point with band energies, 3 runs (6 atoms): from 40 s (30 k-points, bands at 7 k-points) to 93 s (72 k-points, bands at 3 k-points) on 16 vCPUs (Intel Xeon), summing to 3.3 min.", "HSE06+SOC single point with band energies (6 atoms, 42 k-points, bands at 3 k-points): 6.8 min on 32 vCPUs (Intel Xeon).", "Together these used 4.5 vCPU-hours."]}}